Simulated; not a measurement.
{"property": "energy of slip along a plane", "host": "TiB2", "host_structure": "AlB2-type", "slip": "slip by [0 0 0 1] on (1 1 -2 0)", "series": ["The slip by [0 0 0 1] on (1 1 -2 0) in AlB2-type crystals", "Slip in AlB2-type TiB2"], "definition": "It's the generalised stacking-fault energy: the excess over the perfect crystal, for each unit of area, as the crystal above a plane slips on that below. Its highest value is the unstable fault energy, and isn't a dislocation's Peierls barrier. On the straight path the atoms and the cell relax only along the normal. Its second half mirrors its first. On the free path they also relax sideways, at right angles to the vector. No atom relaxes along the vector, and the plane keeps its smallest cell, so a lower route may exist. This slip was chosen for its wide gap and short vector, and needn't be one that the crystal uses. Where the plane has unlike gaps between its layers of atoms, the curve is for one of them, which the structure shows.", "method": "r²SCAN, with plane waves and PAW, in a leaning periodic cell of 45 atoms with no vacuum, and one slip plane in its 23 Å. The learned potential PET-MAD mapped 121 shifts, up to 1.1 Å to either side of the straight path. Its lowest route gave the free path's starts. The plane waves faded out smoothly about a cutoff of 360 eV, with Gaussian smearing of 0.2 eV, and energies are taken to zero width. It was relaxed on 10×6×2 (generalised) k-points, and its energy is on 17×11×2 (generalised). The DFT code's search for lower electronic states ran on each final structure, on the coarser mesh, and included magnetic ones. PBEsol, RPBE and LDA repeated the highest points as single points on r²SCAN's structures, at 330, 330 and 330 eV. The structures were scaled by 0.995 for PBEsol, 1.008 for RPBE and 0.987 for LDA, which brings the pure host to that functional's own volume. There is no spin–orbit coupling, and no vibration or temperature. Neighbours are listed out to 2.13 Å, or to 1.22 times the nearest one's distance if that is more.", "known_errors": "The energy of slip hasn't been checked against measurements. Cells half as long again moved six curves' tops by 0.3% on average. A search on a wider grid, with about four times the points, found no lower unbroken path for any of 20 curves drawn at random.", "geometry_r2SCAN": {"vector_in_the_printed_cells_ang": [-3.222, 0.0, 0.0], "its_length_ang": 3.222, "gap_between_the_atomic_planes_ang": 1.512}, "straight_path": {"highest_energy_mJ_per_m2": {"r2SCAN": 4606, "PBEsol": 4799, "RPBE": 4314, "LDA": 4978}, "agreement": "The methods agree on the sign. They span 664, or 14% of their mean size.", "its_share_of_the_vector": 0.5, "steepest_slope_r2SCAN_GPa": 54.13, "curve_r2SCAN": {"share_of_the_vector": [0.083, 0.167, 0.25, 0.333, 0.417, 0.5], "energy_mJ_per_m2": [521, 1801, 3197, 4185, 4549, 4606], "restoring_stress_GPa": [36.78, 53.97, 46.86, 24.19, 4.9, 0.0], "expansion_along_the_normal_ang": [0.03, 0.1, 0.22, 0.41, 0.59, 0.65], "shortest_distance_across_the_plane_ang": ["B–B 1.78", "B–B 1.90", "B–B 2.12", "B–Ti 2.23", "B–Ti 2.29", "B–Ti 2.30"]}, "at_the_highest_point_r2SCAN": {"on_the_coarser_mesh_mJ_per_m2": 4589, "nearest_inequivalent_atoms": [{"element": "Ti", "height_ang": -2.53, "neighbours_ang": "4 B at 2.344, 8 B at 2.375", "bader_charge_e": 1.55}, {"element": "B", "height_ang": -2.5, "neighbours_ang": "1 B at 1.678, 1 B at 1.746, 1 B at 1.768", "bader_charge_e": -0.68}, {"element": "B", "height_ang": -1.06, "neighbours_ang": "1 B at 1.678, 1 B at 1.746", "bader_charge_e": -0.85}, {"element": "Ti", "height_ang": -0.94, "neighbours_ang": "2 B at 2.302, 4 B at 2.379, 4 B at 2.408", "bader_charge_e": 1.57}, {"element": "Ti", "height_ang": 1.06, "neighbours_ang": "2 B at 2.302, 4 B at 2.379, 4 B at 2.408", "bader_charge_e": 1.57}, {"element": "B", "height_ang": 1.19, "neighbours_ang": "1 B at 1.678, 1 B at 1.746", "bader_charge_e": -0.85}], "cell_ang": [[3.222, 0.0, 0.0], [0.0, 5.239, 0.0], [-1.611, -2.62, 23.333]], "atoms_ang": ["Ti 0.000 2.620 0.638", "B 1.611 0.873 0.636", "B 1.611 4.366 0.636", "Ti 0.000 0.000 2.151", "B 1.611 3.493 2.149", "B 1.611 1.746 2.149", "Ti 0.000 2.620 3.662", "B 1.611 0.873 3.662", "B 1.611 4.366 3.662", "Ti 0.000 0.000 5.164", "B 1.611 3.493 5.179", "B 1.611 1.746 5.179", "Ti 0.000 2.620 6.688", "B 1.611 0.873 6.691", "B 1.611 4.366 6.691", "Ti 0.000 0.000 8.199", "B 1.611 3.493 8.228", "B 1.611 1.746 8.228", "Ti 0.000 2.620 9.790", "B 1.611 0.873 9.661", "B 1.611 -0.873 9.661", "Ti 1.611 0.000 11.790", "B 0.000 3.493 11.919", "B 0.000 1.746 11.919", "Ti 1.611 2.620 13.381", "B 0.000 0.873 13.352", "B 0.000 -0.873 13.352", "Ti 1.611 0.000 14.892", "B 0.000 3.493 14.889", "B 0.000 1.746 14.889", "Ti 1.611 2.620 16.416", "B 0.000 0.873 16.401", "B 0.000 -0.873 16.401", "Ti 1.611 0.000 17.918", "B 0.000 -1.746 17.918", "B 0.000 1.746 17.918", "Ti 1.611 2.620 19.429", "B 0.000 0.873 19.431", "B 0.000 -0.873 19.431", "Ti 1.611 0.000 20.942", "B 0.000 -1.746 20.944", "B 0.000 1.746 20.944", "Ti 1.611 2.620 22.456", "B 0.000 0.873 22.456", "B 0.000 -0.873 22.456"]}}, "free_path": {"highest_energy_mJ_per_m2": {"r2SCAN": 4496, "PBEsol": 4670, "RPBE": 4221, "LDA": 4848}, "agreement": "The methods agree on the sign. They span 627, or 14% of their mean size.", "its_share_of_the_vector": 0.5, "curve_r2SCAN": {"share_of_the_vector": [0.083, 0.167, 0.25, 0.333, 0.417, 0.5, 0.583, 0.667, 0.75, 0.833, 0.917], "energy_mJ_per_m2": [519, 1789, 3191, 4149, 4430, 4496, 4430, 4149, 3191, 1789, 519], "restoring_stress_GPa": [36.48, 53.63, 47.34, 18.03, 5.13, 0.0, -5.13, -18.04, -47.34, -53.63, -36.48], "expansion_along_the_normal_ang": [0.03, 0.1, 0.22, 0.38, 0.47, 0.53, 0.47, 0.38, 0.22, 0.1, 0.03], "move_to_the_side_ang": [-0.01, -0.01, 0.0, -0.32, -0.4, -0.37, -0.4, -0.31, 0.0, -0.01, -0.01], "shortest_distance_across_the_plane_ang": ["B–B 1.78", "B–B 1.88", "B–B 2.10", "B–B 2.14", "B–Ti 2.16", "Ti–B 2.17", "B–Ti 2.16", "B–B 2.14", "B–B 2.10", "B–B 1.88", "B–B 1.78"]}, "at_the_highest_point_r2SCAN": {"on_the_coarser_mesh_mJ_per_m2": 4493, "nearest_inequivalent_atoms": [{"element": "B", "height_ang": -2.46, "neighbours_ang": "1 B at 1.725, 1 B at 1.748, 1 B at 1.804", "bader_charge_e": -0.7}, {"element": "B", "height_ang": -1.15, "neighbours_ang": "1 B at 1.676, 1 B at 1.692", "bader_charge_e": -0.95}, {"element": "B", "height_ang": 0.97, "neighbours_ang": "1 B at 1.692, 1 B at 1.725", "bader_charge_e": -0.65}, {"element": "Ti", "height_ang": 0.99, "neighbours_ang": "1 B at 2.175, 2 B at 2.342, 4 B at 2.369, 1 B at 2.373, 2 B at 2.462", "bader_charge_e": 1.55}, {"element": "B", "height_ang": 1.13, "neighbours_ang": "1 B at 1.676, 1 B at 1.692", "bader_charge_e": -0.95}, {"element": "B", "height_ang": 2.44, "neighbours_ang": "1 B at 1.725, 1 B at 1.748, 1 B at 1.804", "bader_charge_e": -0.7}], "cell_ang": [[3.222, 0.0, 0.0], [0.0, 5.239, 0.0], [-1.611, -2.245, 23.219]], "atoms_ang": ["Ti 0.000 2.420 0.703", "B 1.611 0.674 0.702", "B 1.611 4.168 0.702", "Ti 0.000 -0.199 2.216", "B 1.611 3.294 2.216", "B 1.611 1.548 2.213", "Ti 0.000 2.422 3.728", "B 1.611 0.675 3.725", "B 1.611 4.168 3.729", "Ti 0.000 -0.198 5.230", "B 1.611 3.294 5.252", "B 1.611 1.548 5.235", "Ti 0.000 2.423 6.755", "B 1.611 0.675 6.740", "B 1.611 4.165 6.769", "Ti 0.000 -0.188 8.247", "B 1.611 3.295 8.349", "B 1.611 1.550 8.250", "Ti 0.000 2.332 9.798", "B 1.611 0.638 9.657", "B 1.611 -1.046 9.822", "Ti 1.611 0.265 11.800", "B 0.000 3.643 11.776", "B 0.000 1.958 11.941", "Ti 1.611 2.785 13.351", "B 0.000 1.047 13.348", "B 0.000 -0.698 13.248", "Ti 1.611 0.175 14.843", "B 0.000 3.671 14.829", "B 0.000 1.922 14.858", "Ti 1.611 2.795 16.368", "B 0.000 1.049 16.363", "B 0.000 -0.697 16.346", "Ti 1.611 0.175 17.870", "B 0.000 -1.571 17.869", "B 0.000 1.922 17.873", "Ti 1.611 2.796 19.382", "B 0.000 1.048 19.385", "B 0.000 -0.697 19.382", "Ti 1.611 0.177 20.895", "B 0.000 -1.571 20.896", "B 0.000 1.923 20.896", "Ti 1.611 2.795 22.408", "B 0.000 1.049 22.409", "B 0.000 -0.697 22.407"]}}, "perfect_crystal_r2SCAN": {"space_group": "P6/mmm (191)", "unstrained_cell_to_which_the_indices_refer": {"a_ang": 3.025, "b_ang": 3.025, "c_ang": 3.222, "alpha": 90.0, "beta": 90.0, "gamma": 120.0}, "bulk_modulus_at_fixed_shape_and_sites_GPa": 263, "atoms": [{"element": "Ti", "neighbours_ang": "12 B at 2.376", "bader_charge_e": 1.54}, {"element": "B", "neighbours_ang": "3 B at 1.746", "bader_charge_e": -0.77}]}, "run_times": ["r²SCAN relaxation of the perfect crystal, in the DFT code (3 atoms): 19 s on 8 vCPUs (AMD EPYC).", "a search of paths of slip on the learned potential PET-MAD (27 atoms): 63 s on 16 vCPUs (AMD EPYC).", "r²SCAN single points of the perfect crystal, in the DFT code (45 atoms): 290 s on 8 vCPUs (AMD EPYC 9755).", "r²SCAN relaxations and single points along a slip, in the DFT code, 17 runs (45 atoms): 198 to 579 s each on 16 vCPUs (AMD EPYC, AMD EPYC 9755, Intel Xeon).", "PBEsol search for the perfect crystal's volume, in the DFT code (3 atoms): 17 s on 8 vCPUs (Intel Xeon).", "PBEsol single points on r²SCAN's structures, in the DFT code (45 atoms): 270 s on 16 vCPUs (AMD EPYC).", "RPBE search for the perfect crystal's volume, in the DFT code (3 atoms): 18 s on 8 vCPUs (Intel Xeon).", "RPBE single points on r²SCAN's structures, in the DFT code (45 atoms): 415 s on 16 vCPUs (Intel Xeon).", "LDA search for the perfect crystal's volume, in the DFT code (3 atoms): 17 s on 8 vCPUs (Intel Xeon).", "LDA single points on r²SCAN's structures, in the DFT code (45 atoms): 198 s on 16 vCPUs (AMD EPYC)."]}